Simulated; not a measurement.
{"material": "P4₂/mnm RuO₂(110) on Pa-3 RuTe₂(100)", "family": "metals on semiconductors and insulators", "design": {"substrate": "RuTe2", "film": "RuO2", "fit": 1}, "method": "One abrupt interface between two stoichiometric slabs in vacuum, at 0 K, with the film strained to the substrate. Indices are on the axes of each space group's standard setting. Each crystal was relaxed beforehand in r²SCAN+rVV10 in VASP. The learned potential PET-MAD ranked its faces and endings, and with D3 chose the arrangement, and but for magnetic metals and some other magnets set the film's thinning and inner displacements and each slab's far face, which DFT holds as they are. r²SCAN+rVV10 in our DFT code (PAW, 480 eV, dipole correction) relaxed up to 6 Å on each side of the interface, and the same atoms of each slab alone, for up to three pairs of endings. The values are those of the pair with the highest work of separation less the cost of its two cuts, which is the potential's less what the bare slabs gain in DFT. Band edges are those of the unstrained bulk crystals in HSE06, plus any spin–orbit shift from r²SCAN in VASP, lined up by the atoms' potentials in each slab's middle, and followed to the interface along any field there.", "check_against_measurements": {"summary": "The barriers were compared with published measurements on 249 pairs, whatever face was measured and with a pair's two barriers related by its measured gap, and were 0.45 eV off for electrons and 0.53 for holes (root mean square), with the largest misses on wide gaps. Their differences between two substrates under one metal beat predicting none, though for electrons only narrowly without the gaps of over 5 eV, but those between two metals on one substrate didn't: they were 0.44 eV off against 0.38, though 70% of those measured at 0.2 eV or more had the right sign. The works were compared with those of 62 pairs, mostly from liquid drops on ceramics or glass and then raised by 28% (the median by which the solid metals' calculated surface energies exceed their liquids' measured surface tensions), and were 0.76 J/m² too high on average, most of all on nitrides, SiC and diamond, and their differences were worse than predicting none (1.04 against 0.54 J/m²). The dipole is unchecked. Where two metals' barriers were calculated to differ by 0.65 eV or more, the measured difference was typically a third of that, so a ranking of metals is the calculation's, and may not hold in real contacts. The 25 electron barriers that were calculated at 0.6 eV or less, with 1.5 eV or more for holes, were 0.5 eV too low on average. About a fifth of the library was added after this comparison: most of its magnets, ordered alloys and semimetals, every crystal of over 24 atoms, and those with Pr, Nd or a noble gas. Eleven electron barriers with those metals, seven of them Cr's, were then 0.77 eV off, or 0.43 without Cr on BN, which was 2.2 eV too low. Three more were stopped unfinished.", "properties": {"electron barrier": {"bar": "missed, with an error in a change of substrate of 0.63 eV, against a bar of 0.40 and 1.31 for predicting no change", "least_change_taken_as_resolved": "0.65 eV"}, "hole barrier": {"bar": "missed, with an error in a change of substrate of 0.80 eV, against a bar of 0.40 and 1.71 for predicting no change", "least_change_taken_as_resolved": "0.8 eV"}}, "failed": {"a barrier's change between two metals on one substrate": "an error of 0.44 eV, against a bar of 0.40 and 0.38 for predicting no change", "work of separation": "an error in a change of 1.04 J/m², against a bar of 0.45 and 0.54 for predicting no change"}}, "known_limit": "Against measurements of liquid metals on crystals with a gap, this method's works of separation did worse than predicting no change. They are those of ideal, clean faces, and can be many times the measured ones, above all on diamond, SiC and nitrides.", "warnings": ["Nothing tests how far the two crystals would react in time, or whether this interface could be grown. Other faces, endings or oxygen contents can give very different values."], "caution": "Some of these results are doubtful; see the notes after them.", "substrate": {"formula": "RuTe2", "space_group": "Pa-3", "lattice_lengths_A": [6.417, 6.417, 6.417], "face": "(100)", "cells_in_the_ending": 1, "outer_planes_before_relaxing": "Te₂, Ru₂ at 0.8 Å, Te₂ at 1.6 Å", "on_the_relaxed_bare_face": "each element's outermost atom lies at a depth of 0.0 Å for Te and 0.9 Å for Ru", "hse06_gap_eV": 0.7, "r2scan_rvv10_gap_without_spin_orbit_coupling_eV": 0.26, "spin_orbit_coupling_included": true, "bare_ionisation_energy_eV": 5.63, "bare_electron_affinity_eV": 4.93}, "film": {"formula": "RuO2", "space_group": "P4_2/mnm", "lattice_lengths_A": [4.469, 4.469, 3.11], "face": "(110)", "cells_in_the_ending": 1, "outer_planes_before_relaxing": "O, Ru₂O₂ at 1.2 Å, O at 2.5 Å", "on_the_relaxed_bare_face": "each element's outermost atom lies at a depth of 0.0 Å for O and 1.0 Å for Ru", "note": "The lattice lengths are the unstrained crystal's, and the bare levels the strained film's.", "bare_work_function_eV": 5.53}, "fit": "2 cells of RuO₂(110) on 1 of RuTe₂(100), with [1-10] along [010], in 41.2 Å² and 90 atoms; the film is strained by +3.2% and +1.5% in the plane and −1.1% along its normal", "values": {"electron_barrier_eV": -0.25, "hole_barrier_eV": 0.95, "work_of_separation_J_per_m2": 1.52, "shortest_distance_across_A": 2.09, "interface_dipole_eV": 0.85}, "standard_errors": {"electron_barrier_eV": 0.25, "hole_barrier_eV": 0.25, "interface_dipole_eV": 0.25}, "definitions": {"electron_barrier_eV": "The substrate's conduction edge less the Fermi level.", "hole_barrier_eV": "The Fermi level less the substrate's valence edge.", "work_of_separation_J_per_m2": "The energy to part the interface into two relaxed slabs, with the film still strained.", "shortest_distance_across_A": "The shortest distance between an atom of the substrate and one of the film.", "interface_dipole_eV": "How far joining raises the film's levels against the substrate's, from where a common vacuum level puts them.", "standard_errors": "Rough allowances for tied endings, a field in a slab, charge in r²SCAN's bands or a semimetal's gap on the k-mesh. They aren't statistical, and leave out the method's own error."}, "search": ["the learned potential PET-MAD, with D3's dispersion, relaxed 32 placings, and has a work of separation of 1.49 J/m² for this one", "RuTe₂ ends, before relaxing and in one cell of its face, in Te₂, Ru₂ at 0.8 Å, Te₂ at 1.6 Å", "RuO₂ ends, before relaxing and in one cell of its face, in O, Ru₂O₂ at 1.2 Å, O at 2.5 Å"], "other_endings": [], "bonding": "shortest distance across 2.09 Å (O–Te, the film's atom first); contacts within 1.17 times their covalent radii and 0.7 Å of both atoms' shortest: O–Te 2.4 per nm² at 2.09 Å, O–Ru 2.4 per nm² at 2.13 Å, Ru–Te 2.4 per nm² at 2.60 Å", "structure": {"cell_A": [[6.417, 0.0, 0.0], [0.0, 6.417, 0.0], [0.0, 0.0, 48.0]], "symbols": "Te Te Ru Ru Te Te Te Te Ru Ru Te Te Te Te Ru Ru Te Te Te Te Ru Ru Te Te Te Te Ru Ru Te Te Te Te Ru Ru Te Te Te Te Ru Ru Te Te O Ru Ru O O O O Ru Ru O O O O Ru Ru O O O O Ru Ru O O O O Ru Ru O O O O Ru Ru O O O O Ru Ru O O O O Ru Ru O O O", "substrate_atoms": 42, "positions_from_the_learned_potential_A": [[4.05, 5.57, 7.1], [5.56, 2.36, 7.1], [6.34, 0.07, 8.07], [3.27, 3.27, 8.07], [2.39, 0.84, 8.65], [0.81, 4.05, 8.65], [4.04, 4.05, 10.34], [5.58, 0.84, 10.34], [6.41, 3.21, 11.13], [3.21, 6.41, 11.13], [2.39, 2.39, 11.94], [0.81, 5.6, 11.94], [4.02, 5.6, 13.52], [5.6, 2.39, 13.52], [0.0, 0.0, 14.34], [3.21, 3.21, 14.34], [2.39, 0.81, 15.15], [0.81, 4.02, 15.15], [4.02, 4.02, 16.73], [5.6, 0.81, 16.73], [0.0, 3.21, 17.55], [3.21, 0.0, 17.55], [2.39, 2.39, 18.36], [0.81, 5.6, 18.36], [4.02, 5.6, 19.94], [5.6, 2.39, 19.94], [0.0, 0.0, 20.75], [3.21, 3.21, 20.75], [2.39, 0.81, 21.57], [0.81, 4.02, 21.57], [4.03, 4.04, 23.14], [5.59, 0.82, 23.15], [6.41, 3.21, 23.96], [3.2, 0.0, 23.96], [2.39, 2.39, 24.74], [0.8, 5.61, 24.78], [4.01, 5.55, 26.4], [5.59, 2.38, 26.35], [6.41, 6.41, 27.17], [3.17, 3.14, 27.06], [2.34, 0.84, 27.87], [0.91, 4.1, 27.89], [2.44, 3.71, 40.9], [5.65, 3.71, 39.68], [2.44, 2.11, 39.85], [4.45, 2.11, 39.82], [0.44, 2.11, 39.82], [2.45, 3.71, 38.58], [5.66, 3.71, 37.81], [2.45, 3.72, 36.65], [5.66, 2.11, 36.63], [1.22, 2.11, 36.64], [3.68, 2.11, 36.64], [5.66, 3.72, 35.44], [2.45, 3.72, 34.71], [5.66, 3.71, 33.5], [2.45, 2.11, 33.51], [4.43, 2.11, 33.52], [0.47, 2.11, 33.5], [2.48, 3.72, 32.3], [5.63, 3.7, 31.57], [2.42, 3.72, 30.37], [5.66, 2.09, 30.37], [1.2, 2.11, 30.41], [3.68, 2.13, 30.34], [5.72, 3.72, 29.17], [2.44, 0.5, 40.9], [5.65, 0.5, 39.68], [2.44, 5.32, 39.85], [4.45, 5.31, 39.82], [0.44, 5.32, 39.82], [2.45, 0.5, 38.58], [5.66, 0.51, 37.81], [2.45, 0.51, 36.65], [5.66, 5.32, 36.63], [1.22, 5.32, 36.64], [3.68, 5.32, 36.64], [5.66, 0.51, 35.44], [2.45, 0.51, 34.71], [5.65, 0.51, 33.51], [2.45, 5.32, 33.51], [4.43, 5.32, 33.51], [0.47, 5.32, 33.5], [2.47, 0.51, 32.35], [5.61, 0.52, 31.58], [2.46, 0.52, 30.43], [5.63, 5.34, 30.41], [1.2, 5.35, 30.45], [3.66, 5.31, 30.32], [5.73, 0.44, 29.12]], "relaxed_positions_A": [[4.05, 5.57, 7.1], [5.56, 2.36, 7.1], [6.34, 0.07, 8.07], [3.27, 3.27, 8.07], [2.39, 0.84, 8.65], [0.81, 4.05, 8.65], [4.04, 4.05, 10.34], [5.58, 0.84, 10.34], [6.41, 3.21, 11.13], [3.21, 6.41, 11.13], [2.39, 2.39, 11.94], [0.81, 5.6, 11.94], [4.02, 5.6, 13.52], [5.6, 2.39, 13.52], [0.0, 0.0, 14.34], [3.21, 3.21, 14.34], [2.39, 0.81, 15.15], [0.81, 4.02, 15.15], [4.02, 4.02, 16.73], [5.6, 0.81, 16.73], [0.0, 3.21, 17.55], [3.21, 0.0, 17.55], [2.39, 2.39, 18.36], [0.81, 5.6, 18.36], [4.02, 5.6, 19.94], [5.6, 2.39, 19.94], [0.0, 0.0, 20.75], [3.21, 3.21, 20.75], [2.39, 0.81, 21.57], [0.81, 4.02, 21.57], [4.03, 4.03, 23.14], [5.6, 0.81, 23.14], [6.43, 3.2, 23.96], [3.21, -0.01, 23.98], [2.4, 2.39, 24.76], [0.8, 5.61, 24.78], [4.02, 5.55, 26.4], [5.6, 2.37, 26.34], [6.4, 6.4, 27.17], [3.2, 3.14, 27.09], [2.34, 0.84, 27.86], [0.91, 4.1, 27.87], [2.42, 3.73, 40.89], [5.63, 3.72, 39.67], [2.42, 2.12, 39.84], [4.42, 2.12, 39.81], [0.42, 2.12, 39.81], [2.42, 3.73, 38.57], [5.63, 3.73, 37.8], [2.42, 3.73, 36.64], [5.63, 2.12, 36.62], [1.19, 2.12, 36.63], [3.66, 2.12, 36.63], [5.63, 3.73, 35.43], [2.43, 3.73, 34.7], [5.64, 3.72, 33.49], [2.43, 2.12, 33.51], [4.4, 2.13, 33.51], [0.46, 2.13, 33.49], [2.45, 3.73, 32.31], [5.61, 3.71, 31.57], [2.41, 3.73, 30.39], [5.64, 2.1, 30.36], [1.18, 2.13, 30.41], [3.68, 2.15, 30.33], [5.71, 3.74, 29.15], [2.42, 0.52, 40.89], [5.63, 0.51, 39.67], [2.42, 5.33, 39.84], [4.42, 5.33, 39.81], [0.42, 5.33, 39.81], [2.42, 0.52, 38.57], [5.63, 0.52, 37.8], [2.42, 0.52, 36.64], [5.63, 5.33, 36.62], [1.19, 5.33, 36.63], [3.66, 5.33, 36.63], [5.63, 0.52, 35.43], [2.43, 0.52, 34.7], [5.63, 0.52, 33.49], [2.43, 5.34, 33.5], [4.4, 5.33, 33.5], [0.46, 5.33, 33.49], [2.44, 0.52, 32.35], [5.59, 0.53, 31.57], [2.44, 0.52, 30.44], [5.62, 5.35, 30.39], [1.17, 5.37, 30.44], [3.66, 5.32, 30.31], [5.71, 0.46, 29.13]], "largest_force_eV_per_A": 0.03}, "notes_on_the_results": {"warnings": ["The Fermi level has reached r²SCAN's own conduction band, whose carriers hold it back, so the barriers are less sure. The edges are read just behind the relaxed atoms.", "A negative barrier's size isn't reliable, since the edges were corrected after the charge had settled, and the k-mesh misses the band's extremum. It means that there is little or no barrier, and that the other is about the gap."]}, "run_times": ["structure search with the learned potential PET-MAD and D3 (90 atoms): 134 s on 16 vCPUs (AMD EPYC).", "r²SCAN+rVV10 potentials and edges of a bulk crystal in our DFT code (12 atoms): 9 s on 16 vCPUs (AMD EPYC).", "HSE06 band edges of a bulk crystal in our DFT code (12 atoms): 16 s on 16 vCPUs (Intel Xeon).", "r²SCAN+rVV10 relaxation of a slab in our DFT code, 3 runs (42 to 90 atoms): 55 to 475 s each on 16 vCPUs (Intel Xeon).", "r²SCAN+rVV10 single point of a slab in our DFT code, 3 runs (42 to 90 atoms): 38 to 292 s each on 16 vCPUs (Intel Xeon)."]}